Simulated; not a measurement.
{"formula": "RbAg2F7", "space_group": "C2/c", "property": "Bader charges", "method": {"name": "r²SCAN, with Bader's analysis of the density", "program": "our DFT code", "known_error": "In our tests on over 100 crystals, our DFT code's and VASP's mean charges of an element differed by 0.01 e in the median, and by about 0.3 e at most, in perchlorates, where our DFT code's match a calculation with all the electrons."}, "notes": ["Sites are numbered by element in the order of the structure's list, and are given only where an element's atoms differ by 0.05 e or more.", "A Bader charge is not an oxidation state: in a salt it's usually smaller, and in an alloy it also counts how the atoms share the space.", "Our own script averages the atoms' charges, and gives any maximum of the density on a bond between two like atoms of a non-metal or metalloid to those atoms.", "The remaining notes are on the crystal's structure and ground state.", "In our tests on oxides and fluorides of Cu or Ag that is beyond divalent, the gap in r²SCAN was typically 45 to 65% narrower than HSE06's, which may itself be too wide."], "structure": {"cell": {"a": 10.968, "b": 10.401, "c": 6.689, "beta": 120.04}, "sites": [["Rb", "4e", 0, 0.1893, 0.25], ["Ag", "8f", 0.1873, 0.3983, 0.8609], ["F", "4e", 0, 0.6856, 0.25], ["F", "8f", 0.1314, 0.0306, 0.0374], ["F", "8f", 0.1304, 0.4505, 0.4559], ["F", "8f", 0.245, 0.2433, 0.7737]], "relaxed_in": "r²SCAN", "starting_structure": "a guess, made by putting other elements into another crystal's structure, and relaxing or resizing it with learned potentials"}, "values": {"mean_charges_e": {"Rb": 0.94, "Ag": 1.54, "F": -0.57}, "charges_of_unlike_sites_e": {"F1": -0.57, "F2": -0.54, "F3": -0.59, "F4": -0.59}, "mean_basin_volumes_Å3": {"Rb": 26.4, "Ag": 13.9, "F": 15.7}}, "ground_state": {"method": "r²SCAN", "program": "our DFT code", "energy_above_hull_meV_per_atom": 0, "magnetic_order": "none"}, "run_times": {"this_property": ["Our DFT code, r²SCAN single point with Bader charges (20 atoms, 120 k-points): 15 s on 16 vCPUs (Intel Xeon)."]}}